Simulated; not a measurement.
{"series": "Paramagnetic pairs with a vacancy of Ge in SiGe, ordered as zinc blende (the real alloy is random), at the charge -2", "what_changes": "its partner (a small v is a vacancy)", "about": "These values are gathered from the members' own records, and the series may have further members that aren't given here. A pair of members is compared in the methods that have both. The methods disagree on it if two put it in opposite orders, each by more than any stated margin, and it's otherwise too close to tell if one is within that margin. Signs are counted likewise. A percentage is null where the mean size is within the margin. Agreement between methods doesn't show that they're right.", "quantities": [{"quantity": "the principal hyperfine coupling of ⁷³Ge, for the shell and along the axis where it's largest in HSE06, in MHz", "methods_and_checks": ["These are calculated by DFT in VASP, in HSE06, a dielectric-dependent PBE0, r²SCAN and PBEsol, all at HSE06's static structure, with no spin–orbit coupling. Even in the hybrids, a small isotropic part can be off by tens of per cent or more for that reason, as each record's tests on radicals show. Each cell has one k-point. For the same spin density a coupling goes as 1/S. Against measured couplings, HSE06's median error in size was 7% for nuclei other than transition-metal guests' own, which passed our check, and 39% for those, which missed it: d³ and d⁵ ions were too small, and the d⁷ and d⁸ ions of Co, Ni and Cu too large."], "members": [{"member": "F_i, S = 1/2"}, {"member": "v_Si, S = 1", "note": "another state is close", "HSE06": -126.0, "DD-PBE0": -105.0, "r²SCAN": -115.0, "PBEsol": -87.2}]}, {"quantity": "the principal hyperfine coupling of ²⁹Si, for the shell and along the axis where it's largest in HSE06, in MHz", "methods_and_checks": ["These are calculated by DFT in VASP, in HSE06, a dielectric-dependent PBE0, r²SCAN and PBEsol, all at HSE06's static structure, with no spin–orbit coupling. Even in the hybrids, a small isotropic part can be off by tens of per cent or more for that reason, as each record's tests on radicals show. Each cell has one k-point. For the same spin density a coupling goes as 1/S. Against measured couplings, HSE06's median error in size was 7% for nuclei other than transition-metal guests' own, which passed our check, and 39% for those, which missed it: d³ and d⁵ ions were too small, and the d⁷ and d⁸ ions of Co, Ni and Cu too large."], "members": [{"member": "F_i, S = 1/2", "note": "In PBEsol this coupling differs between the one k-point and a mesh by 16% of the larger."}, {"member": "v_Si, S = 1", "note": "another state is close. In PBEsol this coupling differs between the one k-point and a mesh by 37% of the larger.", "HSE06": -33.0, "DD-PBE0": -58.1, "r²SCAN": -55.4, "PBEsol": -81.5}]}]}